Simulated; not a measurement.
{"series": "Pairs of Si on a site of Ga with a defect between the sites in wurtzite GaN, at the charge +2", "what_changes": "the partner", "about": "These values are gathered from the members' own records, and the series may have further members that aren't given here. A pair of members is compared in the methods that have both. The methods disagree on it if two put it in opposite orders, each by more than any stated margin, and it's otherwise too close to tell if one is within that margin. Signs are counted likewise. A percentage is null where the mean size is within the margin. Agreement between methods doesn't show that they're right.", "quantities": [{"quantity": "the relaxation volume with the Fermi level tied to the conduction band's edge, in Å³", "methods_and_checks": ["Plane-wave PAW DFT, from supercells' stresses, with each method on its own lattice. Against measurements, and as a share of their mean size, HSE06 missed the volumes of 12 dopants in Si, Ge, GaAs and diamond by 20% on average, the pressure shifts of 16 levels in Si, Ge, GaAs and InP by 19%, and the traceless dipoles of 6 defects in Si and diamond by 26%, with every clear sign right. Most of those levels' shifts are largely the band's own. No other host was checked, and so no oxide or nitride."], "members": [{"member": "an interstitial H", "note": "In the search this pair lay above its separated parts at every Fermi level, so it isn't bound, and would last only while they can't move.", "HSE06": 15.0, "DD-r²SCAN": 14.7, "r²SCAN": 14.6}, {"member": "an interstitial N", "note": "In the search this pair lay above its separated parts at every Fermi level, so it isn't bound, and would last only while they can't move.", "HSE06": 21.3, "DD-r²SCAN": 20.9, "r²SCAN": 20.8}], "agreement": {"margin": 0.7, "all methods": {"on_each_member's_sign": {"agree": 2, "disagree": 0}, "on_each_pair's_order": {"agree": 1, "disagree": 0}}, "DD-r²SCAN against HSE06": {"on_each_member's_sign": {"agree": 2, "disagree": 0}, "on_each_pair's_order": {"agree": 1, "disagree": 0}, "mean_difference": -0.35, "mean_absolute_difference_as_percent_of_the_mean_size": 1.9, "mean_absolute_difference_in_changes_between_members_as_percent_of_their_mean_size": 1.6}, "r²SCAN against HSE06": {"on_each_member's_sign": {"agree": 2, "disagree": 0}, "on_each_pair's_order": {"agree": 1, "disagree": 0}, "mean_difference": -0.45, "mean_absolute_difference_as_percent_of_the_mean_size": 2.5, "mean_absolute_difference_in_changes_between_members_as_percent_of_their_mean_size": 1.6}}}]}